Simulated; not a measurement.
{"capacitor": "A film of wurtzite Al₀.₆₇Sc₀.₃₃N (0001), 8 cation planes thick, at the polar bulk's lattice, between Pt(111) electrodes, polarised upwards, with one N vacancy in the layer of cation plane 4", "model": "It's a periodic stack at 0 K, which starts as one domain with abrupt, coherent interfaces, though the search may move their outermost anions. One slab of the electrode joins the film's top to the next image's bottom, which shorts the capacitor. The cell's area is 55.3 Å², each plane has 6 of the film's cations, and the electrodes are strained onto it. The alloy is one ordered arrangement, with the same composition in every layer, and its rarer cations in zigzag chains of neighbours across the film, so its gap can differ from a random alloy's. Unless a change is named, the film starts stoichiometric, in whole bilayers. Polarisation is counted from the flat, layered form's, so it points to the metal-polar face.", "method": "Plane-wave PAW DFT in VASP 6.6.1 at 520 eV, with 3 irreducible k-points, Gaussian smearing of 0.15 eV and no spin. For each face the learned potential PET-MAD proposed structures, from a basin-hopping search of the registry and the outermost atoms' places, at one orientation of the electrode. Where it found several low ones, they were ranked by three DFT steps each, in a film of 6 cation planes whose middle was held as in the bulk. The whole stack's atoms and its third cell vector were then relaxed in r²SCAN+rVV10, with PET-MAD proposing the steps. Every other method is a single point on that structure. In that relaxed stack PET-MAD tried 6 anions to take. After three DFT steps its best starts had 0.00 eV and 0.00 eV (from the unrelaxed site) over the one that was relaxed in r²SCAN+rVV10, as a neutral cell. The defect repeats every 55 Å² (1.8×10¹⁴ cm⁻²), with its nearest image 5.6 Å away. A defect can trade electrons with the electrodes, and a charged one is then a sheet of charge, which can cost more than a dilute one would. The N goes to N₂ at 0 K, with no zero-point energy or correction of the molecule's binding. Where atoms took each other's sites, the defect is given where it ended. The emptied site is carried with the cation planes beside it. The bands' shifts are those of the electrostatic potential at the cations. A barrier is the distance from the Fermi level to the film's band edge, extrapolated to its outermost cations along the straight line of the electrostatic potential at its middle's atoms, whose slope is the field. In a polar (001) fluorite that line is fitted with a tail from each face, which falls to 31% a plane, so its field is the one that the middle would have without the faces' distortions. r²SCAN+rVV10's edges are those of a crystal that repeats the film's middle, on a Γ-centred mesh and without spin–orbit coupling. A layer's offset is null where it lacks a fifth or more of the bulk's anions.", "known_errors": "These energies have no measured values to be checked against. Faces of nearly the same energy can have very different barriers, and the search can miss a lower one. Between HfO₂, Hf₀.₅Zr₀.₅O₂ and ZrO₂ on one electrode, beyond the usual shift between those films, 30% of the barriers differed by over 0.25 eV (14% of their mean), and the worst by 2.5 eV, which can reverse the change on switching. So such a difference may come from the face that was found, and not from the film or electrode.", "numerical_checks": "The relaxation took 4 DFT points, and left a largest force of 0.029 eV/Å. A single point with spin ended with moments of up to 0.17 µB, on Pt, and an energy 0.017 eV a cell lower.", "the_film's_bulk": {"lattice": "stress-free", "atoms_in_its_cell": 12, "that_cell's_r²SCAN+rVV10_edges_A": [5.636, 5.657, 4.96], "angles_deg": [90.0, 90.0, 119.9], "gaps_eV": {"r²SCAN+rVV10": 3.28, "PBEsol": 2.8, "LDA": 2.75, "RPBE": 2.94, "TASK": 3.93, "HSE06": 4.2}, "the_polar_phase's_r²SCAN+rVV10_polarisation_across_the_film_uC_per_cm2": 106.3, "its_PBEsol_optical_permittivity": 5.7}, "the_electrodes": {"crystal": "fcc Pt", "face": "Pt(111)", "r²SCAN+rVV10_bulk_a_b_c_A": [3.935, 3.935, 3.935], "principal_strains_to_fit_the_film_percent": [1.8, 1.3], "atomic_planes": 5, "atoms_in_its_first_plane": {"Pt": 8}}, "energy_to_make_it_eV": {"r²SCAN+rVV10": 4.09, "PBEsol": 3.66, "LDA": 4.09, "RPBE": 3.11, "the_methods_agree_in_sign": "yes", "PBEsol_on_a_finer_k-mesh": 3.67, "r²SCAN+rVV10_with_spin": 4.09}, "without_the_defect": {"outcome": "It stays polar, with 102% of the bulk's polarisation across its middle.", "r²SCAN+rVV10_barriers_at_the_bottom_and_top_eV": {"for_electrons": [1.89, 2.22], "for_holes": [1.45, 1.12]}, "r²SCAN+rVV10_upward_field_MV_per_cm": 1.9}, "r²SCAN+rVV10_surroundings": {"the_emptied_site": {"height_above_the_bottom_cation_plane_A": 7.11, "its_nearest_atoms_before_A": "Al 1.91; Al 1.91; Sc 2.12; Sc 2.15; Sc 2.79", "and_after_A": "Al 1.92; Al 1.92; Sc 2.08; Sc 2.48; Sc 2.88"}, "electrons_that_the_electrode's_own_atoms_gain_at_the_bottom_and_top_by_Bader": [0.18, 0.14], "cation_planes_from_the_bottom": {"height_A": [0.0, 2.49, 4.93, 7.47, 9.98, 12.48, 14.97, 17.52], "cations'_offset_above_their_layer's_anions_A": [0.38, 0.44, 0.43, 0.5, 0.55, 0.54, 0.54, 0.6], "that_offset_in_the_bulk_A": [0.5, 0.5, 0.5, 0.5, 0.5, 0.5, 0.5, 0.5], "states_at_the_Fermi_level_per_eV_and_cation": [0.02, 0.0037, 0.00051, 0.00017, 0.0003, 0.00061, 0.0083, 0.017], "cations'_mean_Bader_charge_e": [2.23, 2.23, 2.22, 1.99, 2.22, 2.22, 2.23, 2.18], "that_offset_without_the_defect_A": [0.44, 0.52, 0.52, 0.51, 0.51, 0.51, 0.51, 0.56], "the_defect's_shift_of_the_bands_against_the_Fermi_level_eV": [-0.22, -0.4, -0.52, -0.86, -0.58, -0.43, -0.25, -0.11]}}, "r²SCAN+rVV10_structure": {"formula": "Sc16N47Al32Pt40", "cell_A": [[5.636, 0.0, 0.0], [0.0, 9.81, 0.0], [1.721, -0.741, 31.503]], "only_these_atoms_are_printed": "those within 4.5 Å of the defect", "the_emptied_site_x_y_z_A": [2.76, 4.94, 7.11], "atoms_x_y_z_A": "N 1.86 3.13 4.43; N 1.86 6.73 4.43; N 4.91 4.93 4.62; Sc 2.83 4.93 4.63; Al 0.08 3.26 5.00; Al 0.08 6.61 5.00; Al 2.91 1.71 5.02; Al 2.91 8.16 5.02; N 0.17 3.18 6.90; N 0.17 6.69 6.90; N 2.99 1.85 6.91; N 2.99 8.02 6.91; Sc 4.82 4.93 7.37; Al 4.77 1.71 7.51; Al 1.93 3.25 7.52; Al 1.93 6.62 7.52; Al 4.77 8.16 7.52; N 1.88 3.18 9.38; N 4.70 1.82 9.38; N 1.88 6.70 9.38; N 4.70 8.05 9.38; N 4.90 4.94 9.50; Al 0.08 3.27 9.99; Al 2.92 1.71 9.99; Al 0.08 6.61 9.99; Sc 2.83 4.94 9.99; Al 2.92 8.16 9.99"}, "run_times": ["r²SCAN+rVV10 relaxation of the film's bulk crystal in VASP (12 atoms): 1,844 s on 32 vCPUs (AMD EPYC).", "r²SCAN+rVV10, PBEsol, LDA, RPBE, TASK band edges of the film's bulk crystal in VASP (12 atoms): 82 s on 32 vCPUs (Intel Xeon).", "HSE06 band edges of the film's bulk crystal in VASP (12 atoms): 927 s on 32 vCPUs (AMD EPYC).", "r²SCAN+rVV10 Berry phases and PBEsol optical permittivity of the film's bulk crystal in VASP (12 atoms): 672 s on 32 vCPUs (AMD EPYC).", "r²SCAN+rVV10 relaxation of an electrode's bulk crystal in VASP (4 atoms): 309 s on 16 vCPUs (AMD EPYC).", "r²SCAN+rVV10 relaxation and single points of a molecule in VASP (2 atoms): 178 s on 16 vCPUs (AMD EPYC).", "search for an interface's structure with the learned potential PET-MAD, 2 runs (88 atoms): 387 to 503 s each on 32 vCPUs (AMD EPYC, Intel Xeon).", "first relaxation of a capacitor with the learned potential PET-MAD, 7 runs (112 to 136 atoms): 14 to 24 s each on 8 vCPUs (AMD EPYC).", "r²SCAN+rVV10 relaxation of a capacitor in VASP, with steps from PET-MAD, 9 runs (112 to 136 atoms): 1,285 to 2,604 s each on 32 vCPUs (AMD EPYC, Intel Xeon).", "search for a defect's site with the learned potential PET-MAD (136 atoms): 63 s on 32 vCPUs (AMD EPYC).", "r²SCAN+rVV10 single point of a capacitor in VASP, with Bader charges by critic2, 2 runs (135 to 136 atoms): 1,054 to 1,056 s each on 32 vCPUs (AMD EPYC, Intel Xeon).", "PBEsol, LDA, RPBE single points of a capacitor in VASP, 2 runs (135 to 136 atoms): 996 to 1,216 s each on 32 vCPUs (AMD EPYC, Intel Xeon).", "PBEsol single point of a capacitor in VASP, 2 runs (135 to 136 atoms): 675 to 1,068 s each on 32 vCPUs (AMD EPYC).", "r²SCAN+rVV10 single point of a capacitor with spin in VASP, 2 runs (135 to 136 atoms): 2,267 to 4,445 s each on 32 vCPUs (AMD EPYC, Intel Xeon).", "TASK single point of a capacitor in VASP (136 atoms): 928 s on 32 vCPUs (Intel Xeon).", "r²SCAN+rVV10 band edges and Berry phase of a crystal that repeats the film's middle in VASP (12 atoms): 83 s on 32 vCPUs (AMD EPYC)."]}